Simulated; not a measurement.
{"formula": "CuSbF7", "space_group": "Imma", "property": "effective masses", "method": {"name": "r²SCAN without spin–orbit coupling or phonons, as the bare bands' conductivity masses, averaged over each edge's carriers at 300 K", "program": "The DFT code and BoltzTraP2 26.3.1", "known_error": "We have no test on magnets or on bands as narrow as its electrons' and holes', whose masses depend strongly on the functional, and whose real carriers often hop as small polarons."}, "notes": ["A carrier's mass is the harmonic mean over directions.", "The distance to the next band is the least at one k-point, among the states within 0.1 eV of the edge.", "The moments are held in their order, which a real crystal may have lost at 300 K. Another order, even of nearly the same energy, can halve or double a heavy mass.", "Values are capped at 50 mₑ. A heavier mass is only rough, and the interpolation's noise can make it far too light.", "Coordinates of k are in the reciprocal axes of the conventional cell.", "The remaining notes are on the crystal's structure and ground state.", "r²SCAN can choose the wrong magnetic order, or give one to a crystal that really has none."], "caution": "Some of these results are doubtful; see the notes after them.", "values": {"electron_mass_mₑ": 8.4, "electron_masses_by_direction_mₑ": {"along a": 3.7, "along b": 16, "along c": 45}, "electron_density_of_states_mass_mₑ": 9.0, "effective_density_of_conduction_states_at_300_K_per_cm3": 6.8e+20, "conduction_bottom_at": "zone-boundary point k = (0.5, 0, 0.5)", "distance_to_the_next_conduction_band_of_its_spin_eV": 2.19, "hole_mass_mₑ": "over 50", "hole_masses_by_direction_mₑ": {"along b": 29, "along c": "over 50", "along a": "over 50"}, "hole_density_of_states_mass_mₑ": 17, "effective_density_of_valence_states_at_300_K_per_cm3": 1.7e+21, "valence_top_at": "Γ", "distance_to_the_next_valence_band_of_its_spin_eV": 0.63}, "structure": {"cell": {"a": 7.037, "b": 11.233, "c": 7.137}, "sites": [["Cu", "4c", 0.25, 0.25, 0.25], ["Sb", "4a", 0, 0, 0], ["F", "4e", 0, 0.25, 0.3262], ["F", "8h", 0, 0.0389, 0.7464], ["F", "16j", 0.1912, 0.1182, 0.0459]], "relaxed_in": "r²SCAN", "starting_structure": "a guess, made by putting other elements into another crystal's structure, and relaxing or resizing it with learned potentials"}, "ground_state": {"method": "r²SCAN", "program": "dft", "energy_above_hull_meV_per_atom": 0, "magnetic_order": "antiferromagnetic"}, "notes_on_the_results": {"notes": ["Holes, whose edge lies at Γ: 28.8 mₑ along b, 74 along c and 110 along a, with a harmonic mean of 52. Their density-of-states mass, with all bands and valleys, is 16.7 mₑ. At the edge's own wavevector, the next band of its spin lies 0.68 eV lower. Among the states within 0.1 eV of the edge, that vertical distance falls to about 0.63 eV.", "The gap of these bands, 1.51 eV, is well under HSE06's, 4.88, but HSE06 can overstate the gaps of such compounds, so either may be the nearer.", "The remaining notes are on the crystal's structure and ground state.", "Without a U, the gap in r²SCAN of a compound with moments on an open d shell can be several times too narrow."]}, "run_times": {"this_property": ["r²SCAN single point with band energies, 4 runs (18 atoms, 128 k-points, spin-polarised): from 25 s (bands at 65 k-points) to 56 s (bands at 320 k-points) on 16 vCPUs (AMD EPYC), summing to 3.1 min.", "BoltzTraP2, band interpolation and Boltzmann transport (18 atoms, 4 bands, 322 irreducible k-points): 5 s on 4 vCPUs (Intel Xeon).", "Together these used 49 vCPU-minutes."]}}